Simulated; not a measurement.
{"material": "F-43m BP(100) on Fm-3m BaS(100)", "family": "junctions of semiconductors and insulators", "design": {"substrate": "BaS", "film": "BP", "fit": 1}, "method": "One abrupt interface between two stoichiometric slabs in vacuum, at 0 K, with the film strained to the substrate. Indices are on the axes of each space group's standard setting. Each crystal was relaxed beforehand in r²SCAN+rVV10 in VASP. The learned potential PET-MAD ranked its faces and endings, and with D3 chose the arrangement, and but for magnetic metals and some other magnets set the film's thinning and inner displacements and each slab's far face, which DFT holds as they are. r²SCAN+rVV10 in our DFT code (PAW, 480 eV, dipole correction) relaxed up to 6 Å on each side of the interface, and the same atoms of each slab alone, for up to three pairs of endings. The values are those of the pair with the highest work of separation less the cost of its two cuts, which is the potential's less what the bare slabs gain in DFT. Band edges are those of the unstrained bulk crystals in HSE06, plus any spin–orbit shift from r²SCAN in VASP, lined up by the atoms' potentials in each slab's middle, and followed to the interface along any field there.", "check_against_measurements": {"summary": "The valence offsets were compared with published measurements on 103 pairs, whatever face was measured, and the conduction offsets on 40, many of them derived from measured gaps. They were 0.91 and 0.93 eV off (root mean square). Half of the valence offsets were within 0.38 eV, but 19 missed by over 1 eV, and the worst by 3.9 eV. Sorted afterwards, those with a face that is said to be made neutral by a partly filled plane, or with a warning of a field, did no better than predicting no change, and those with a gap of over 6 eV were about 1.2 eV off. The work and the dipole are unchecked. About a fifth of the library was added after this comparison: most of its magnets, ordered alloys and semimetals, every crystal of over 24 atoms, and those with Pr, Nd or a noble gas.", "properties": {"valence offset": {"bar": "missed, with a mean error in a change of 0.92 eV, against a bar of 0.35 and 1.76 for predicting no change", "least_change_taken_as_resolved": "0.95 eV"}, "conduction offset": {"bar": "missed, with a mean error in a change of 0.70 eV, against a bar of 0.35 and 1.42 for predicting no change", "least_change_taken_as_resolved": "0.95 eV"}}}, "known_limit": "Our DFT code often warns that a k-mesh, which is shifted off Γ, lacks the crystal's symmetry. For 107 bulk crystals with that warning, the HSE06 gaps were within 0.1 eV of VASP's. Its effect on the slabs is untested.", "warnings": ["Nothing tests how far the two crystals would react in time, or whether this interface could be grown. Other faces, endings or oxygen contents can give very different values."], "caution": "Some of these results are doubtful; see the notes after them.", "substrate": {"formula": "BaS", "space_group": "Fm-3m", "lattice_lengths_A": [6.388, 6.388, 6.388], "face": "(100)", "cells_in_the_ending": 1, "outer_planes_before_relaxing": "BaS, BaS at 3.2 Å", "on_the_relaxed_bare_face": "each element's outermost atom lies at a depth of 0.0 Å for Ba and 0.0 Å for S", "hse06_gap_eV": 3.07, "r2scan_rvv10_gap_without_spin_orbit_coupling_eV": 2.5, "spin_orbit_coupling_included": true, "bare_ionisation_energy_eV": 4.94, "bare_electron_affinity_eV": 1.88}, "film": {"formula": "BP", "space_group": "F-43m", "lattice_lengths_A": [4.527, 4.527, 4.527], "face": "(100)", "cells_in_the_ending": 2, "outer_planes_before_relaxing": "B, P₂ at 1.1 Å, B₂ at 2.3 Å", "on_the_relaxed_bare_face": "each element's outermost atom lies at a depth of 0.0 Å for B and 0.2 Å for P", "note": "The lattice lengths are the unstrained crystal's, and the bare levels the strained film's.", "hse06_gap_eV": 1.95, "r2scan_rvv10_gap_without_spin_orbit_coupling_eV": 1.38, "spin_orbit_coupling_included": false, "bare_ionisation_energy_eV": 5.41, "bare_electron_affinity_eV": 3.46}, "fit": "2 cells of BP(100) on 1 of BaS(100), with [001] along [011], in 20.4 Å² and 52 atoms; the film is strained by −0.2% and −0.2% in the plane and +0.2% along its normal", "values": {"valence_offset_eV": 2.09, "conduction_offset_eV": 0.97, "work_of_separation_J_per_m2": 1.63, "shortest_distance_across_A": 1.86, "interface_dipole_eV": 2.55, "alignment": "staggered (type II), with the lower conduction edge in BaS and the higher valence edge in BP"}, "standard_errors": {}, "definitions": {"valence_offset_eV": "The film's valence edge less the substrate's.", "conduction_offset_eV": "The film's conduction edge less the substrate's.", "work_of_separation_J_per_m2": "The energy to part the interface into two relaxed slabs, with the film still strained.", "shortest_distance_across_A": "The shortest distance between an atom of the substrate and one of the film.", "interface_dipole_eV": "How far joining raises the film's levels against the substrate's, from where a common vacuum level puts them."}, "search": ["the learned potential PET-MAD, with D3's dispersion, relaxed 32 placings of 2 pairs of endings, and has a work of separation of 1.80 J/m² for this one", "BaS ends, before relaxing and in one cell of its face, in BaS, BaS at 3.2 Å", "BP(100) is made neutral by a partly filled outer plane, and ends, before relaxing and in 2 cells of its face, in B, P₂ at 1.1 Å, B₂ at 2.3 Å"], "other_endings": ["in the same DFT with BP ending in P, B₂ at 1.1 Å, P₂ at 2.3 Å, which ranks 0.14 J/m² behind: valence offset +2.19 eV, conduction offset +1.07 eV, dipole +3.38 eV and work of separation 1.00 J/m², with a bare ionisation energy of 6.14 eV for BP and P–S nearest across (its joined cell's furthest atom, of B, moved 0.64 Å; less sure, for next to no gap in the joined cell and states deep in a bare slab's gap)"], "bonding": "shortest distance across 1.86 Å (B–S, the film's atom first); contacts within 1.17 times their covalent radii and 0.7 Å of both atoms' shortest: B–S 4.9 per nm² at 1.86 Å, P–Ba 9.8 per nm² at 3.14 Å", "structure": {"cell_A": [[4.517, 0.0, 0.0], [0.0, 4.517, 0.0], [0.0, 0.0, 53.76]], "symbols": "Ba S Ba S Ba S Ba S Ba S Ba S B P P B B P P B B P P B B P P B B P P B B P P B B P P B B P P B B P P B B P P B", "substrate_atoms": 12, "positions_from_the_learned_potential_A": [[2.26, 2.26, 7.16], [0.0, 0.0, 7.17], [0.0, 0.0, 10.3], [2.26, 2.26, 10.29], [2.26, 2.26, 13.51], [0.0, 0.0, 13.51], [0.0, 0.0, 16.7], [2.26, 2.26, 16.7], [2.24, 2.25, 19.84], [4.49, 4.52, 19.92], [4.52, 4.46, 23.14], [2.26, 2.2, 23.01], [4.24, 0.2, 46.6], [3.01, 1.44, 46.32], [0.96, 3.49, 46.32], [4.24, 2.46, 45.12], [1.98, 0.21, 45.13], [3.11, 3.59, 43.98], [0.86, 1.34, 43.98], [4.24, 0.2, 42.85], [1.98, 2.46, 42.85], [3.11, 1.33, 41.72], [0.85, 3.59, 41.72], [4.24, 2.46, 40.59], [1.98, 0.2, 40.59], [3.11, 3.59, 39.45], [0.85, 1.33, 39.45], [4.24, 0.2, 38.32], [1.98, 2.46, 38.32], [3.11, 1.33, 37.18], [0.85, 3.59, 37.18], [4.24, 2.46, 36.05], [1.98, 0.2, 36.05], [3.11, 3.59, 34.92], [0.85, 1.33, 34.92], [4.24, 0.2, 33.78], [1.98, 2.46, 33.78], [3.11, 1.33, 32.65], [0.85, 3.59, 32.65], [4.24, 2.46, 31.51], [1.98, 0.2, 31.51], [3.12, 3.59, 30.38], [0.86, 1.34, 30.38], [4.24, 0.21, 29.26], [1.99, 2.46, 29.25], [3.12, 1.33, 28.12], [0.85, 3.6, 28.13], [4.25, 2.47, 26.99], [1.98, 0.2, 26.99], [3.12, 3.61, 25.84], [0.84, 1.33, 25.84], [2.06, 2.39, 24.85]], "relaxed_positions_A": [[2.26, 2.26, 7.16], [0.0, 0.0, 7.17], [0.0, 0.0, 10.3], [2.26, 2.26, 10.29], [2.26, 2.26, 13.51], [0.0, 0.0, 13.51], [0.0, 0.0, 16.7], [2.26, 2.26, 16.7], [2.24, 2.25, 19.85], [4.5, 4.51, 19.89], [4.47, 4.52, 23.15], [2.21, 2.25, 23.0], [4.26, 0.2, 46.64], [3.03, 1.43, 46.36], [0.98, 3.48, 46.36], [4.26, 2.46, 45.16], [2.0, 0.2, 45.16], [3.13, 3.59, 44.02], [0.87, 1.33, 44.02], [4.26, 0.2, 42.89], [2.0, 2.46, 42.89], [3.13, 1.33, 41.76], [0.87, 3.59, 41.76], [4.26, 2.46, 40.62], [2.0, 0.2, 40.62], [3.13, 3.59, 39.49], [0.87, 1.33, 39.49], [4.26, 0.2, 38.35], [2.0, 2.46, 38.35], [3.13, 1.33, 37.22], [0.87, 3.59, 37.22], [4.26, 2.46, 36.09], [2.0, 0.2, 36.09], [3.13, 3.59, 34.95], [0.87, 1.33, 34.95], [4.26, 0.2, 33.82], [2.0, 2.46, 33.82], [3.13, 1.33, 32.69], [0.87, 3.59, 32.69], [4.26, 2.46, 31.55], [2.0, 0.2, 31.55], [3.13, 3.59, 30.42], [0.87, 1.33, 30.42], [4.26, 0.2, 29.29], [2.0, 2.46, 29.28], [3.13, 1.33, 28.15], [0.87, 3.59, 28.15], [4.27, 2.46, 27.01], [2.0, 0.19, 27.01], [3.16, 3.61, 25.86], [0.85, 1.3, 25.86], [2.06, 2.4, 24.85]], "largest_force_eV_per_A": 0.013}, "notes_on_the_results": {"warnings": ["Alone, the slab of BP has states deep in its gap, as a face that isn't fully reconstructed does. Its bare levels, the dipole and the work may therefore be far from a real surface's, and so may the line-up where the crystals hardly bond.", "The joined cell has next to no gap in r²SCAN, so the offsets depend on how the states there are filled."]}, "run_times": ["structure search with the learned potential PET-MAD and D3 (52 atoms): 227 s on 16 vCPUs (AMD EPYC).", "r²SCAN+rVV10 potentials and edges of a bulk crystal in our DFT code, 2 runs (2 atoms): 5 to 6 s each on 16 vCPUs (AMD EPYC, Intel Xeon).", "HSE06 band edges of a bulk crystal in our DFT code, 2 runs (2 atoms): 7 to 8 s each on 16 vCPUs (AMD EPYC, Intel Xeon).", "r²SCAN+rVV10 relaxation of a slab in our DFT code, 6 runs (12 to 52 atoms): 16 to 338 s each on 16 vCPUs (AMD EPYC, Intel Xeon).", "r²SCAN+rVV10 single point of a slab in our DFT code, 5 runs (12 to 52 atoms): 12 to 61 s each on 16 vCPUs (AMD EPYC)."]}